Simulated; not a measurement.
{"formula": "Ga2PoSe4", "space_group": "I4/m", "property": "orbital make-up of the electronic states", "method": {"name": "r²SCAN+rVV10, with Löwdin's projections of the states", "program": "our DFT code", "known_error": "In our tests on 61 crystals, our DFT code and VASP agreed within 0.05 eV on a centre and 1 point on a share nine times in ten, but another choice of orbitals often changes a share by 10 to 60% of itself, and typically moves a centre by 0.1 eV, or by 0.3 for an early metal's d and 0.7 for a metal's p."}, "notes": ["Our DFT code projects the states on free atoms' orbitals, made orthogonal by Löwdin's method, and our own script averages over energy, so counts and shares are approximate.", "A shell's centre is the mean energy of the middle 80% of its filled states, over all its element's atoms, and its marks are the means around their 10% and 90% points. Its count includes its share of the bonds, so a formally empty shell has one too.", "Energies are from the valence-band top, and states are counted down to −17 eV. A shell may have gaps between its marks, so its centre is a mean and needn't be a level. Weight in a distant band can pull a mark far out, and the centre too.", "The shares of the highest filled and the lowest empty state are means over any states that are degenerate with them. Those within 0.3 eV can differ, since a flatter band nearby can outweigh that state.", "The rest of the states lies in shells that aren't named, such as most elements' outer s, or in no orbital, as between the atoms.", "These states are calculated without spin–orbit coupling, which would split Po 6p and Se 4p.", "The remaining notes are on the crystal's structure and ground state.", "Nearly all the compounds of Po from which the hull is built are copies of like elements' compounds, so a missing competing phase is likelier than usual."], "caution": "The crystal's structure or ground state is in some doubt; see the notes after the results.", "values": {"filled_shells": {"Ga 4s": {"electrons_per_atom": 1.0, "centre_eV": -7.19, "lower_mark_eV": -13.9, "upper_mark_eV": -4.0}, "Ga 4p": {"electrons_per_atom": 1.7, "centre_eV": null, "lower_mark_eV": null, "upper_mark_eV": -1.9}, "Po 6p": {"electrons_per_atom": 3.6, "centre_eV": -2.2, "lower_mark_eV": -6.1, "upper_mark_eV": -0.3}, "Se 4p": {"electrons_per_atom": 4.4, "centre_eV": -2.8, "lower_mark_eV": -5.8, "upper_mark_eV": -1.1}}, "shares_within_0.3_eV_of_the_valence_band_top_percent": {"Po 6p": 72, "Se 4p": 21, "Ga 4p": 3, "Ga 4s": 2, "the rest": 2}, "shares_within_0.3_eV_of_the_conduction_band_bottom_percent": {"Po 6p": 41, "Se 4p": 26, "Ga 4p": 12, "Ga 4s": 9, "the rest": 12}, "shares_of_the_highest_filled_state_percent": {"Po 6p": 67, "Se 4p": 27, "Ga 4s": 3, "Ga 4p": 1, "the rest": 3}, "shares_of_the_lowest_empty_state_percent": {"Po 6p": 40, "Se 4p": 20, "Ga 4p": 14, "Ga 4s": 11, "the rest": 15}}, "structure": {"cell": {"a": 7.609, "c": 6.396}, "sites": [["Ga", "4d", 0, 0.5, 0.25], ["Po", "2a", 0, 0, 0], ["Se", "8h", 0.1765, 0.3368, 0]], "relaxed_in": "r²SCAN+rVV10", "starting_structure": "a guess, made by putting other elements into another crystal's structure, with its cell estimated from like compounds, by learned potentials and a fit to DFT's volumes"}, "ground_state": {"method": "r²SCAN+rVV10", "program": "our DFT code", "energy_above_hull_meV_per_atom": 0, "magnetic_order": "none"}, "notes_on_the_results": {"notes": ["Part of Ga 4p lies far down, among the s bands, which pull its lower mark down to −13.7 eV, and can pull its centre too, which comes out at −6.19 eV, so neither is given as a value.", "The remaining notes are on the crystal's structure and ground state.", "Spin–orbit coupling narrows the gap in r²SCAN+rVV10 little, if at all. In our tests on such compounds of Pb, Bi or Po, that gap was typically 20 to 30% narrower than HSE06's, which may itself be too wide."]}, "run_times": {"this_property": ["Our DFT code, r²SCAN+rVV10 single point with density of states (7 atoms, 5×5×5 k-mesh, 12×12×12 k-mesh for the density of states): 21 s on 16 vCPUs (Intel Xeon)."]}}